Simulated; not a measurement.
{"formula": "Ca2GdTaO6", "space_group": "Pc", "property": "band gap", "method": {"name": "HSE06, without phonons or spin–orbit coupling, but for the values that name the coupling", "program": "dft", "known_error": "In our tests on 35 oxides of early transition metals to which it gave over 4 eV, HSE06's gap was always wider than the measured one, mostly an edge of absorption, by 1.0 eV on average."}, "notes": ["The least direct gap is taken within one spin.", "That is with the moments along c, and is only an estimate, since a magnet's band edges may be other states in the two methods.", "Coordinates of k are in the reciprocal axes of the conventional cell.", "The remaining notes are on the crystal's structure and ground state.", "r²SCAN can choose the wrong magnetic order, or give one to a crystal that really has none."], "caution": "The crystal's structure or ground state is in some doubt; see the notes after the results.", "structure": {"cell": {"a": 5.559, "b": 5.859, "c": 9.767, "beta": 124.21}, "sites": [["Ca", "2a", 0, 0.1966, 0], ["Ca", "2a", 0.2297, 0.245, 0.7458], ["Gd", "2a", 0.454, 0.3129, 0.4878], ["Ta", "2a", 0.7305, 0.246, 0.2459], ["O", "2a", 0.0863, 0.0756, 0.3067], ["O", "2a", 0.3915, 0.4276, 0.1957], ["O", "2a", 0.4989, 0.0436, 0.6716], ["O", "2a", 0.6214, 0.3119, 0.0183], ["O", "2a", 0.8259, 0.188, 0.4751], ["O", "2a", 0.9886, 0.477, 0.8251]], "relaxed_in": "r²SCAN", "starting_structure": "a guess, made by putting other elements into another crystal's structure, and relaxing or resizing it with learned potentials"}, "values": {"band_gap_eV": 6.02, "gap_type": "between opposite spins", "valence_top_at": "zone-boundary point k = (0.5, 0, 0)", "conduction_bottom_at": "Γ", "least_direct_gap_eV": 6.1, "least_direct_gap_at": "Γ", "band_gap_with_spin_orbit_eV": 5.99}, "ground_state": {"method": "r²SCAN", "program": "dft", "energy_above_hull_meV_per_atom": 4, "band_gap_eV": 4.61, "band_gap_with_spin_orbit_eV": 4.58, "magnetic_order": "ferromagnetic", "kind_of_order_is_decided_in_this_method": false}, "notes_on_the_results": {"notes": ["The valence top is in the majority spin, and the conduction bottom in the other.", "The gap with spin–orbit coupling is HSE06's, less the 0.03 eV that the coupling takes from the gap in r²SCAN on this structure.", "The remaining notes are on the crystal's structure and ground state.", "Learned potentials relaxed some other structures of this formula and put them higher, and DFT didn't calculate them, so one may still be lower.", "The magnetic order is undecided, since the lowest states are too close to rank with confidence.", "The gap depends on the order: in r²SCAN and on the same k-points, another state, with opposed spins and no net moment, has a gap that is 0.11 eV wider."]}, "run_times": {"this_property": ["HSE06 single point with band energies (20 atoms, 24 k-points, bands at 8 k-points, spin-polarised): 1.7 min on 16 vCPUs (Intel Xeon)."]}}